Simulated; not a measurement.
{"formula": "Sc4NiIn12", "space_group": "Im-3m", "property": "Bader charges", "method": {"name": "r²SCAN, with Bader's analysis of the density", "program": "our DFT code", "known_error": "In our tests on over 100 crystals, our DFT code's and VASP's mean charges of an element differed by 0.01 e in the median, and by about 0.3 e at most, in perchlorates, where our DFT code's match a calculation with all the electrons."}, "notes": ["Sites are numbered by element in the order of the structure's list, and are given only where an element's atoms differ by 0.05 e or more.", "A Bader charge is not an oxidation state: in a salt it's usually smaller, and in an alloy it also counts how the atoms share the space.", "Our own script averages the atoms' charges, and gives any maximum of the density on a bond between two like atoms of a non-metal or metalloid to those atoms.", "Electrons between the atoms, as in an electride, count as an atom's unless the density has a maximum there."], "structure": {"cell": {"a": 9.098}, "sites": [["Sc", "8c", 0.25, 0.25, 0.25], ["Ni", "2a", 0, 0, 0], ["In", "12d", 0.25, 0, 0.5], ["In", "12e", 0.2748, 0, 0]], "relaxed_in": "r²SCAN", "starting_structure": "a guess, made by putting other elements into a known structure and scaling its cell"}, "values": {"mean_charges_e": {"Sc": 1.39, "Ni": -0.55, "In": -0.42}, "charges_of_unlike_sites_e": {"In1": -0.45, "In2": -0.38}, "mean_basin_volumes_Å3": {"Sc": 13.8, "Ni": 15.1, "In": 25.5}}, "ground_state": {"method": "r²SCAN", "program": "our DFT code", "energy_above_hull_meV_per_atom": 62, "magnetic_order": "none"}, "run_times": {"this_property": ["Our DFT code, r²SCAN single point with Bader charges (17 atoms, 9×9×9 k-mesh): 13 s on 16 vCPUs (AMD EPYC)."]}}